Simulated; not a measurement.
{"formula": "K2SnTeO6", "space_group": "R3", "property": "band gap", "method": {"name": "HSE06, without phonons or spin–orbit coupling, but for the values that name the coupling", "program": "dft", "known_error": "In our tests on crystals other than halides to which it gave 4 to 6 eV, HSE06 missed 14 measured band gaps by 0.4 eV on average, nearly always too narrow, and 28 edges of absorption by as much, either way."}, "notes": ["HSE06's band edges were sought on its k-mesh, at points where the ground state's bands lie at or near their edges, and where its own levels pointed to a narrower gap. So a place that symmetry doesn't fix is usually taken from those bands, and is only rough.", "The change that spin–orbit coupling makes to the gap is from HSE06 made self-consistent with it.", "Coordinates of k are in the reciprocal axes of the conventional cell."], "caution": "The crystal's structure or ground state is in some doubt; see the notes after the results.", "structure": {"cell": {"a": 5.428, "c": 18.218}, "sites": [["K", "3a", 0, 0, 0], ["K", "3a", 0, 0, 0.2832], ["Sn", "3a", 0, 0, 0.4773], ["Te", "3a", 0, 0, 0.8046], ["O", "9b", 0.0699, 0.3572, 0.5355], ["O", "9b", 0.072, 0.7258, 0.4113]], "relaxed_in": "r²SCAN", "starting_structure": "a guess, made by putting other elements into another crystal's structure, and relaxing or resizing it with learned potentials"}, "values": {"band_gap_eV": 4.39, "gap_type": "indirect", "valence_top_at": "near k = (0.22, 0.22, 0.67)", "conduction_bottom_at": "Γ", "least_direct_gap_eV": 4.51, "least_direct_gap_at": "Γ", "band_gap_with_spin_orbit_eV": 4.39, "least_direct_gap_with_spin_orbit_eV": 4.51}, "ground_state": {"method": "r²SCAN", "program": "dft", "energy_above_hull_meV_per_atom": 6, "band_gap_eV": 3.33, "band_gap_with_spin_orbit_eV": 3.33, "magnetic_order": "none"}, "notes_on_the_results": {"notes": ["The remaining notes are on the crystal's structure and ground state.", "The crystal lies 6 meV per atom above another structure of this formula, one from our own calculations in space group P-31c."]}, "run_times": {"this_property": ["HSE06 single point with band energies, 2 runs (10 atoms): 5 s (25 k-points, bands at 1 k-point) and 17 s (36 k-points, bands at 4 k-points) on 16 vCPUs (AMD EPYC).", "HSE06+SOC single point with band energies (10 atoms, 25 k-points, bands at 1 k-point): 74 s on 16 vCPUs (Intel Xeon).", "Together these used 26 vCPU-minutes."]}}